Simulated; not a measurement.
{"kind": "a ferroelectric domain wall in a random alloy", "material": "Hf₀.₉₁₁Si₀.₀₈₉O₂", "phase": "the polar orthorhombic phase (Pca2₁), with its long axis a, its polar and spacer layers of oxygen stacked along b, and its polar axis c. Its non-polar parent is taken as the cubic fluorite", "condition": "on its own relaxed lattice", "wall": "180° wall on (010), with the tetragonal pattern reversed and the polar layers in register, which is locally Pbca", "domains": "B is A under the operation (a,b,−c) about a cation's site of the cubic fluorite. The tetragonal pattern is the oxygen columns' alternating shift along a.", "route": "As the wall moves, each oxygen stays within its own tetrahedron of cations.", "method": "Plane-wave PAW DFT at 0 K, with no applied field and no zero-point energy, in the DFT code, whose builds are named with the runs below. The main method is r²SCAN+rVV10, on whose forces the structures were relaxed. The periodic cell has 168 sites and two walls, and is 35 Å long. The learned potential PET-MAD proposed some starts and steps.", "no_result": "On relaxing in r²SCAN+rVV10, even a single domain didn't stay polar throughout. In its two polarities, 1 and 1 of its 14 rows went nearly halfway to reversing, or further.", "run_times": ["r²SCAN+rVV10 relaxation of the unit cell, with starts or steps proposed by the learned potential PET-MAD, and its Berry phases (12 atoms): 73 s on 8 vCPUs (AMD EPYC).", "r²SCAN+rVV10 relaxations and elastic bands of a clean wall in the DFT code, with starts or steps proposed by the learned potential PET-MAD and a rough term for long-range fields (84 atoms): 2,185 s on 16 vCPUs (AMD EPYC).", "r²SCAN+rVV10 single points, with a search for lower electronic states (84 atoms): 265 s on 16 vCPUs (AMD EPYC).", "r²SCAN+rVV10 relaxations of the alloy's two single domains, in the DFT code, with starts or steps proposed by the learned potential PET-MAD (168 atoms): 847 s on 16 vCPUs (AMD EPYC)."]}